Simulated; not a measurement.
{"material": "P6₃/mcm Zr₅Al₃C(10-10) on Pmc2₁ AlInN₂(100) [wurtzite (11-20)]", "family": "metals on semiconductors and insulators", "design": {"substrate": "AlInN2", "film": "Zr5Al3C", "fit": 1}, "method": "One abrupt interface between two stoichiometric slabs in vacuum, at 0 K, with the film strained to the substrate. Indices are on the axes of each space group's standard setting. Each crystal was relaxed beforehand in r²SCAN+rVV10 in VASP. The learned potential PET-MAD ranked its faces and endings, and with D3 chose the arrangement, and but for magnetic metals and some other magnets set the film's thinning and inner displacements and each slab's far face, which DFT holds as they are. r²SCAN+rVV10 in our DFT code (PAW, 480 eV, dipole correction) relaxed up to 6 Å on each side of the interface, and the same atoms of each slab alone, for up to three pairs of endings. The values are those of the pair with the highest work of separation less the cost of its two cuts, which is the potential's less what the bare slabs gain in DFT. Band edges are those of the unstrained bulk crystals in HSE06, plus any spin–orbit shift from r²SCAN in VASP, lined up by the atoms' potentials in each slab's middle, and followed to the interface along any field there.", "check_against_measurements": {"summary": "The barriers were compared with published measurements on 249 pairs, whatever face was measured and with a pair's two barriers related by its measured gap, and were 0.45 eV off for electrons and 0.53 for holes (root mean square), with the largest misses on wide gaps. Their differences between two substrates under one metal beat predicting none, though for electrons only narrowly without the gaps of over 5 eV, but those between two metals on one substrate didn't: they were 0.44 eV off against 0.38, though 70% of those measured at 0.2 eV or more had the right sign. The works were compared with those of 62 pairs, mostly from liquid drops on ceramics or glass and then raised by 28% (the median by which the solid metals' calculated surface energies exceed their liquids' measured surface tensions), and were 0.76 J/m² too high on average, most of all on nitrides, SiC and diamond, and their differences were worse than predicting none (1.04 against 0.54 J/m²). The dipole is unchecked. Where two metals' barriers were calculated to differ by 0.65 eV or more, the measured difference was typically a third of that, so a ranking of metals is the calculation's, and may not hold in real contacts. The 25 electron barriers that were calculated at 0.6 eV or less, with 1.5 eV or more for holes, were 0.5 eV too low on average. About a fifth of the library was added after this comparison: most of its magnets, ordered alloys and semimetals, every crystal of over 24 atoms, and those with Pr, Nd or a noble gas. Eleven electron barriers with those metals, seven of them Cr's, were then 0.77 eV off, or 0.43 without Cr on BN, which was 2.2 eV too low. Three more were stopped unfinished.", "properties": {"electron barrier": {"bar": "missed, with an error in a change of substrate of 0.63 eV, against a bar of 0.40 and 1.31 for predicting no change", "least_change_taken_as_resolved": "0.65 eV"}, "hole barrier": {"bar": "missed, with an error in a change of substrate of 0.80 eV, against a bar of 0.40 and 1.71 for predicting no change", "least_change_taken_as_resolved": "0.8 eV"}}, "failed": {"a barrier's change between two metals on one substrate": "an error of 0.44 eV, against a bar of 0.40 and 0.38 for predicting no change", "work of separation": "an error in a change of 1.04 J/m², against a bar of 0.45 and 0.54 for predicting no change"}}, "known_limit": "Against measurements of liquid metals on crystals with a gap, this method's works of separation did worse than predicting no change. They are those of ideal, clean faces, and can be many times the measured ones, above all on diamond, SiC and nitrides.", "warnings": ["Under this face, AlInN₂'s ordered cell has planes with unlike shares of In and Al, where a random alloy's are alike. So its bare levels and the values belong to this ordering and ending, and needn't be the alloy's.", "AlInN₂ is a small ordered cell, which stands for a crystal whose mixed atoms are usually disordered. Its gap and band edges may differ from a random one's by a few tenths of an eV.", "Nothing tests how far the two crystals would react in time, or whether this interface could be grown. Other faces, endings or oxygen contents can give very different values."], "caution": "Some of these results are doubtful; see the notes after them.", "substrate": {"formula": "AlInN2", "space_group": "Pmc2_1", "lattice_lengths_A": [3.288, 5.762, 5.368], "face": "(100)", "cells_in_the_ending": 1, "outer_planes_before_relaxing": "In₂N₂, Al₂N₂ at 1.6 Å", "on_the_relaxed_bare_face": "each element's outermost atom lies at a depth of 0.0 Å for N, 0.0 Å for In and 1.6 Å for Al", "hse06_gap_eV": 2.51, "r2scan_rvv10_gap_without_spin_orbit_coupling_eV": 1.75, "spin_orbit_coupling_included": true, "bare_ionisation_energy_eV": 5.72, "bare_electron_affinity_eV": 3.2}, "film": {"formula": "Zr5Al3C", "space_group": "P6_3/mcm", "lattice_lengths_A": [8.297, 8.297, 5.617], "face": "(10-10)", "cells_in_the_ending": 1, "outer_planes_before_relaxing": "Al₂, Zr₂ at 0.5 Å, Zr₂ at 1.3 Å, Zr₂Al₂C₂ at 2.9 Å", "on_the_relaxed_bare_face": "each element's outermost atom lies at a depth of 0.0 Å for Al, 0.4 Å for Zr and 2.9 Å for C", "note": "The lattice lengths are the unstrained crystal's, and the bare levels the strained film's.", "bare_work_function_eV": 4.57}, "fit": "2 cells of Zr₅Al₃C(10-10) on 3 of AlInN₂(100), with [0001] along [010], in 92.8 Å² and 216 atoms; the film is strained by +2.6% and −2.9% in the plane and +0.0% along its normal", "values": {"electron_barrier_eV": 0.97, "hole_barrier_eV": 1.54, "work_of_separation_J_per_m2": 2.92, "shortest_distance_across_A": 1.82, "interface_dipole_eV": 0.4}, "standard_errors": {}, "definitions": {"electron_barrier_eV": "The substrate's conduction edge less the Fermi level.", "hole_barrier_eV": "The Fermi level less the substrate's valence edge.", "work_of_separation_J_per_m2": "The energy to part the interface into two relaxed slabs, with the film still strained.", "shortest_distance_across_A": "The shortest distance between an atom of the substrate and one of the film.", "interface_dipole_eV": "How far joining raises the film's levels against the substrate's, from where a common vacuum level puts them."}, "search": ["the learned potential PET-MAD, with D3's dispersion, relaxed 32 placings of 2 pairs of endings, and has a work of separation of 2.93 J/m² for this one", "AlInN₂ ends, before relaxing and in one cell of its face, in In₂N₂, Al₂N₂ at 1.6 Å", "Zr₅Al₃C ends, before relaxing and in one cell of its face, in Al₂, Zr₂ at 0.5 Å, Zr₂ at 1.3 Å, Zr₂Al₂C₂ at 2.9 Å", "AlInN₂'s indices are on its ordered cell's axes, and its (100) is the (11-20) face of its parent wurtzite"], "other_endings": ["in the same DFT with AlInN₂ ending in Al₂N₂, In₂N₂ at 1.6 Å, which ranks 0.77 J/m² behind: electron barrier −0.09 eV, hole barrier 2.60 eV, dipole +0.38 eV and work of separation 2.14 J/m², with a bare ionisation energy of 6.79 eV for AlInN₂ and Al–N nearest across (its joined cell's furthest atom, of Al, moved 0.42 Å; less sure, for charge in r²SCAN's own bands and a negative barrier)"], "bonding": "shortest distance across 1.82 Å (Al–N, the film's atom first); contacts within 1.17 times their covalent radii and 0.7 Å of both atoms' shortest: Al–N 4.3 per nm² at 1.82–1.90 Å, Zr–N 2.2 per nm² at 2.04 Å, Zr–In 6.5 per nm² at 2.92–3.32 Å", "structure": {"cell_A": [[0.0, 5.762, 0.0], [-16.105, 0.0, 0.0], [0.0, 0.0, 46.08]], "symbols": "Al Al N N In In N N Al Al N N In In N N Al Al N N In In N N Al Al N N In In N N Al Al N N In In N N Al Al N N In In N N Al Al N N In In N N Al Al N N In In N N Al Al N N In In N N Al Al N N In In N N Al Al N N In In N N Al Al N N In In N N Al Al N N In In N N Al Al N N In In N N Al Al N N In In N N Al Al N N In In N N Al Al N N In In N N Al Al N N In In N N Al Al Zr Zr Zr Zr Zr Zr Al Al C C Zr Zr Zr Zr Al Al Al Al Zr Zr Zr Zr Zr Zr Al Al C C Zr Zr Zr Zr Al Al Al Al Zr Zr Zr Zr Zr Zr Al Al C C Zr Zr Zr Zr Al Al Al Al Zr Zr Zr Zr Zr Zr Al Al C C Zr Zr Zr Zr Al Al", "substrate_atoms": 144, "positions_from_the_learned_potential_A": [[-7.98, 3.59, 6.86], [-10.66, 2.18, 6.86], [-6.23, 3.67, 6.54], [-8.91, 2.1, 6.55], [-10.76, 4.79, 8.13], [-8.08, 0.98, 8.13], [-8.59, 4.67, 8.25], [-5.9, 1.09, 8.25], [-8.04, 3.79, 9.89], [-10.72, 1.97, 9.89], [-6.15, 3.68, 9.84], [-8.83, 2.08, 9.84], [-10.73, 4.75, 11.5], [-8.05, 1.01, 11.5], [-8.55, 4.67, 11.5], [-5.87, 1.09, 11.5], [-8.04, 3.81, 13.15], [-10.73, 1.96, 13.15], [-6.16, 3.65, 13.15], [-8.85, 2.11, 13.15], [-10.73, 4.75, 14.79], [-8.05, 1.01, 14.79], [-8.55, 4.67, 14.79], [-5.87, 1.09, 14.79], [-8.04, 3.81, 16.43], [-10.73, 1.96, 16.43], [-6.16, 3.65, 16.43], [-8.85, 2.11, 16.43], [-10.73, 4.75, 18.08], [-8.05, 1.01, 18.08], [-8.55, 4.67, 18.08], [-5.87, 1.09, 18.08], [-8.04, 3.81, 19.72], [-10.73, 1.96, 19.72], [-6.16, 3.65, 19.72], [-8.85, 2.11, 19.72], [-10.74, 4.8, 21.35], [-8.05, 0.98, 21.35], [-8.56, 4.65, 21.35], [-5.89, 1.04, 21.29], [-8.07, 3.75, 22.96], [-10.78, 2.04, 22.97], [-6.19, 3.52, 23.05], [-8.89, 2.07, 22.99], [-10.94, 4.86, 24.79], [-8.21, 1.03, 24.68], [-8.63, 4.59, 24.56], [-5.95, 0.75, 24.35], [-2.61, 3.59, 6.86], [-5.29, 2.18, 6.86], [-0.86, 3.67, 6.54], [-3.54, 2.1, 6.55], [-5.39, 4.79, 8.13], [-2.71, 0.98, 8.13], [-3.22, 4.67, 8.25], [-0.54, 1.09, 8.25], [-2.67, 3.79, 9.89], [-5.35, 1.97, 9.89], [-0.78, 3.68, 9.84], [-3.47, 2.08, 9.84], [-5.36, 4.75, 11.5], [-2.68, 1.01, 11.5], [-3.18, 4.67, 11.5], [-0.5, 1.09, 11.5], [-2.67, 3.81, 13.15], [-5.36, 1.96, 13.15], [-0.8, 3.65, 13.15], [-3.48, 2.11, 13.15], [-5.36, 4.75, 14.79], [-2.68, 1.01, 14.79], [-3.18, 4.67, 14.79], [-0.5, 1.09, 14.79], [-2.67, 3.81, 16.43], [-5.36, 1.96, 16.43], [-0.8, 3.65, 16.43], [-3.48, 2.11, 16.43], [-5.36, 4.75, 18.08], [-2.68, 1.01, 18.08], [-3.18, 4.67, 18.08], [-0.5, 1.09, 18.08], [-2.67, 3.81, 19.72], [-5.36, 1.96, 19.72], [-0.8, 3.65, 19.72], [-3.48, 2.11, 19.72], [-5.4, 4.7, 21.43], [-2.7, 0.96, 21.35], [-3.22, 4.62, 21.37], [-0.52, 1.11, 21.35], [-2.73, 3.72, 22.98], [-5.38, 1.82, 22.93], [-0.84, 3.7, 22.97], [-3.5, 1.99, 23.04], [-5.53, 4.38, 24.91], [-2.9, 0.89, 24.79], [-3.27, 4.48, 24.63], [-0.59, 1.17, 24.54], [-13.35, 3.59, 6.86], [-16.03, 2.18, 6.86], [-11.6, 3.67, 6.54], [-14.28, 2.1, 6.55], [-0.03, 4.79, 8.13], [-13.45, 0.98, 8.13], [-13.96, 4.67, 8.25], [-11.27, 1.09, 8.25], [-13.4, 3.79, 9.89], [-16.09, 1.97, 9.89], [-11.52, 3.68, 9.84], [-14.2, 2.08, 9.84], [-16.1, 4.75, 11.5], [-13.42, 1.01, 11.5], [-13.92, 4.67, 11.5], [-11.24, 1.09, 11.5], [-13.41, 3.81, 13.15], [-16.09, 1.96, 13.15], [-11.53, 3.65, 13.15], [-14.22, 2.11, 13.15], [-16.1, 4.75, 14.79], [-13.42, 1.01, 14.79], [-13.92, 4.67, 14.79], [-11.24, 1.09, 14.79], [-13.41, 3.81, 16.43], [-16.09, 1.96, 16.43], [-11.53, 3.65, 16.43], [-14.22, 2.11, 16.43], [-16.1, 4.75, 18.08], [-13.42, 1.01, 18.08], [-13.92, 4.67, 18.08], [-11.24, 1.09, 18.08], [-13.41, 3.81, 19.72], [-16.09, 1.96, 19.72], [-11.53, 3.65, 19.72], [-14.22, 2.11, 19.72], [-16.1, 4.78, 21.34], [-13.45, 1.06, 21.42], [-13.94, 4.73, 21.29], [-11.27, 1.14, 21.37], [-13.43, 3.94, 22.92], [-0.02, 2.01, 22.95], [-11.55, 3.76, 23.04], [-14.25, 2.24, 23.05], [-0.13, 4.74, 24.65], [-13.57, 1.39, 24.91], [-13.99, 5.02, 24.33], [-11.32, 1.27, 24.63], [-6.9, 2.81, 39.53], [-10.11, 0.08, 39.54], [-4.47, 4.32, 39.1], [-4.48, 1.43, 38.83], [-7.58, 5.75, 38.18], [-9.43, 2.89, 38.18], [-6.69, 2.85, 36.63], [-10.32, 0.01, 36.63], [-11.78, 3.05, 36.62], [-5.23, 5.58, 36.62], [-8.5, 4.32, 36.62], [-8.51, 1.43, 36.61], [-9.42, 2.88, 35.02], [-7.59, 5.74, 35.02], [-12.53, 4.32, 34.15], [-12.53, 1.43, 34.35], [-10.11, 0.07, 33.75], [-6.89, 2.8, 33.74], [-10.92, 2.8, 32.36], [-6.09, 0.07, 32.35], [-8.5, 4.31, 31.95], [-8.5, 1.44, 31.75], [-11.61, 5.6, 31.07], [-5.38, 3.02, 31.09], [-10.71, 2.67, 29.45], [-6.3, 0.21, 29.47], [-7.73, 3.22, 29.51], [-9.28, 5.44, 29.43], [-12.53, 4.12, 29.45], [-12.52, 1.21, 29.49], [-5.39, 3.18, 28.0], [-11.67, 5.5, 27.91], [-8.48, 4.33, 26.57], [-8.46, 1.51, 27.57], [-5.89, 1.26, 26.1], [-10.94, 2.28, 26.2], [-14.95, 2.81, 39.53], [-2.06, 0.08, 39.54], [-12.52, 4.32, 39.1], [-12.53, 1.43, 38.83], [-15.63, 5.75, 38.18], [-1.37, 2.89, 38.18], [-14.74, 2.85, 36.63], [-2.27, 0.01, 36.63], [-3.73, 3.05, 36.62], [-13.28, 5.58, 36.62], [-0.45, 4.32, 36.62], [-0.45, 1.43, 36.61], [-1.37, 2.88, 35.02], [-15.64, 5.74, 35.02], [-4.48, 4.32, 34.15], [-4.48, 1.43, 34.35], [-2.06, 0.07, 33.75], [-14.94, 2.8, 33.74], [-2.87, 2.8, 32.36], [-14.14, 0.07, 32.35], [-0.45, 4.31, 31.95], [-0.45, 1.44, 31.75], [-3.55, 0.14, 31.07], [-13.43, 2.74, 31.08], [-2.65, 3.07, 29.45], [-14.36, 5.56, 29.48], [-15.78, 2.57, 29.44], [-1.24, 0.28, 29.38], [-4.46, 4.54, 29.49], [-4.47, 1.64, 29.44], [-13.43, 2.58, 27.99], [-3.63, 0.25, 27.89], [-0.4, 4.26, 27.51], [-0.43, 1.44, 26.55], [-13.92, 4.48, 26.08], [-2.91, 3.46, 26.2]], "relaxed_positions_A": [[-7.98, 3.59, 6.86], [-10.66, 2.18, 6.86], [-6.23, 3.67, 6.54], [-8.91, 2.1, 6.55], [-10.76, 4.79, 8.13], [-8.08, 0.98, 8.13], [-8.59, 4.67, 8.25], [-5.9, 1.09, 8.25], [-8.04, 3.79, 9.89], [-10.72, 1.97, 9.89], [-6.15, 3.68, 9.84], [-8.83, 2.08, 9.84], [-10.73, 4.75, 11.5], [-8.05, 1.01, 11.5], [-8.55, 4.67, 11.5], [-5.87, 1.09, 11.5], [-8.04, 3.81, 13.15], [-10.73, 1.96, 13.15], [-6.16, 3.65, 13.15], [-8.85, 2.11, 13.15], [-10.73, 4.75, 14.79], [-8.05, 1.01, 14.79], [-8.55, 4.67, 14.79], [-5.87, 1.09, 14.79], [-8.04, 3.81, 16.43], [-10.73, 1.96, 16.43], [-6.16, 3.65, 16.43], [-8.85, 2.11, 16.43], [-10.73, 4.75, 18.08], [-8.05, 1.01, 18.08], [-8.55, 4.67, 18.08], [-5.87, 1.09, 18.08], [-8.04, 3.81, 19.72], [-10.73, 1.96, 19.72], [-6.16, 3.65, 19.72], [-8.85, 2.11, 19.72], [-10.75, 4.79, 21.37], [-8.05, 0.99, 21.36], [-8.56, 4.66, 21.35], [-5.88, 1.04, 21.3], [-8.07, 3.76, 22.97], [-10.78, 2.04, 22.97], [-6.2, 3.52, 23.06], [-8.9, 2.08, 22.98], [-10.92, 4.85, 24.83], [-8.23, 1.06, 24.7], [-8.64, 4.63, 24.54], [-5.97, 0.77, 24.38], [-2.61, 3.59, 6.86], [-5.29, 2.18, 6.86], [-0.86, 3.67, 6.54], [-3.54, 2.1, 6.55], [-5.39, 4.79, 8.13], [-2.71, 0.98, 8.13], [-3.22, 4.67, 8.25], [-0.54, 1.09, 8.25], [-2.67, 3.79, 9.89], [-5.35, 1.97, 9.89], [-0.78, 3.68, 9.84], [-3.47, 2.08, 9.84], [-5.36, 4.75, 11.5], [-2.68, 1.01, 11.5], [-3.18, 4.67, 11.5], [-0.5, 1.09, 11.5], [-2.67, 3.81, 13.15], [-5.36, 1.96, 13.15], [-0.8, 3.65, 13.15], [-3.48, 2.11, 13.15], [-5.36, 4.75, 14.79], [-2.68, 1.01, 14.79], [-3.18, 4.67, 14.79], [-0.5, 1.09, 14.79], [-2.67, 3.81, 16.43], [-5.36, 1.96, 16.43], [-0.8, 3.65, 16.43], [-3.48, 2.11, 16.43], [-5.36, 4.75, 18.08], [-2.68, 1.01, 18.08], [-3.18, 4.67, 18.08], [-0.5, 1.09, 18.08], [-2.67, 3.81, 19.72], [-5.36, 1.96, 19.72], [-0.8, 3.65, 19.72], [-3.48, 2.11, 19.72], [-5.4, 4.7, 21.43], [-2.7, 0.96, 21.37], [-3.22, 4.63, 21.36], [-0.51, 1.1, 21.34], [-2.73, 3.72, 22.97], [-5.39, 1.82, 22.95], [-0.85, 3.68, 22.97], [-3.5, 1.99, 23.07], [-5.52, 4.4, 24.91], [-2.87, 0.89, 24.83], [-3.28, 4.49, 24.62], [-0.59, 1.13, 24.52], [-13.35, 3.59, 6.86], [-16.03, 2.18, 6.86], [-11.6, 3.67, 6.54], [-14.28, 2.1, 6.55], [-0.03, 4.79, 8.13], [-13.45, 0.98, 8.13], [-13.96, 4.67, 8.25], [-11.27, 1.09, 8.25], [-13.4, 3.79, 9.89], [-16.09, 1.97, 9.89], [-11.52, 3.68, 9.84], [-14.2, 2.08, 9.84], [-16.1, 4.75, 11.5], [-13.42, 1.01, 11.5], [-13.92, 4.67, 11.5], [-11.24, 1.09, 11.5], [-13.41, 3.81, 13.15], [-16.09, 1.96, 13.15], [-11.53, 3.65, 13.15], [-14.22, 2.11, 13.15], [-16.1, 4.75, 14.79], [-13.42, 1.01, 14.79], [-13.92, 4.67, 14.79], [-11.24, 1.09, 14.79], [-13.41, 3.81, 16.43], [-16.09, 1.96, 16.43], [-11.53, 3.65, 16.43], [-14.22, 2.11, 16.43], [-16.1, 4.75, 18.08], [-13.42, 1.01, 18.08], [-13.92, 4.67, 18.08], [-11.24, 1.09, 18.08], [-13.41, 3.81, 19.72], [-16.09, 1.96, 19.72], [-11.53, 3.65, 19.72], [-14.22, 2.11, 19.72], [-16.1, 4.77, 21.35], [-13.45, 1.07, 21.43], [-13.93, 4.73, 21.3], [-11.27, 1.14, 21.36], [-13.43, 3.94, 22.94], [-0.02, 2.01, 22.96], [-11.55, 3.77, 23.07], [-14.25, 2.25, 23.05], [-0.15, 4.71, 24.67], [-13.55, 1.38, 24.9], [-14.01, 5.0, 24.38], [-11.33, 1.26, 24.61], [-6.89, 2.81, 39.58], [-10.1, 0.08, 39.58], [-4.46, 4.32, 39.14], [-4.47, 1.43, 38.87], [-7.57, 5.75, 38.22], [-9.42, 2.89, 38.22], [-6.68, 2.85, 36.67], [-10.31, 0.01, 36.68], [-11.77, 3.05, 36.67], [-5.22, 5.58, 36.67], [-8.5, 4.32, 36.66], [-8.5, 1.43, 36.65], [-9.41, 2.88, 35.07], [-7.58, 5.74, 35.07], [-12.52, 4.32, 34.2], [-12.52, 1.43, 34.4], [-10.11, 0.07, 33.79], [-6.89, 2.8, 33.79], [-10.92, 2.8, 32.4], [-6.08, 0.07, 32.4], [-8.5, 4.31, 31.99], [-8.5, 1.44, 31.79], [-11.6, 5.56, 31.11], [-5.38, 3.06, 31.13], [-10.69, 2.6, 29.48], [-6.3, 0.26, 29.51], [-7.74, 3.23, 29.52], [-9.26, 5.39, 29.48], [-12.51, 4.04, 29.47], [-12.53, 1.14, 29.48], [-5.38, 3.24, 28.02], [-11.63, 5.41, 27.93], [-8.44, 4.29, 26.54], [-8.48, 1.45, 27.61], [-5.88, 1.34, 26.11], [-10.91, 2.2, 26.2], [-14.94, 2.81, 39.58], [-2.05, 0.08, 39.58], [-12.52, 4.32, 39.14], [-12.52, 1.43, 38.87], [-15.62, 5.75, 38.22], [-1.37, 2.89, 38.22], [-14.74, 2.85, 36.67], [-2.26, 0.01, 36.68], [-3.72, 3.05, 36.67], [-13.28, 5.58, 36.67], [-0.45, 4.32, 36.66], [-0.45, 1.43, 36.65], [-1.36, 2.88, 35.07], [-15.63, 5.74, 35.07], [-4.47, 4.32, 34.2], [-4.47, 1.43, 34.4], [-2.05, 0.07, 33.79], [-14.94, 2.8, 33.79], [-2.86, 2.8, 32.4], [-14.14, 0.07, 32.4], [-0.45, 4.31, 31.99], [-0.44, 1.44, 31.79], [-3.55, 0.17, 31.1], [-13.43, 2.71, 31.11], [-2.64, 3.14, 29.48], [-14.36, 5.5, 29.5], [-15.78, 2.56, 29.45], [-1.22, 0.35, 29.4], [-4.47, 4.61, 29.49], [-4.45, 1.71, 29.46], [-13.42, 2.52, 28.0], [-3.61, 0.34, 27.91], [-0.45, 4.31, 27.54], [-0.39, 1.47, 26.52], [-13.93, 4.46, 26.11], [-2.91, 3.51, 26.2]], "largest_force_eV_per_A": 0.046}, "notes_on_the_results": {"warnings": ["The joined cell has rearranged, moving an atom of Al in Zr₅Al₃C by 1.5 Å, and another search could end elsewhere."]}, "run_times": ["structure search with the learned potential PET-MAD and D3 (216 atoms): 576 s on 16 vCPUs (AMD EPYC).", "r²SCAN+rVV10 potentials and edges of a bulk crystal in our DFT code (8 atoms): 5 s on 16 vCPUs (AMD EPYC).", "HSE06 band edges of a bulk crystal in our DFT code (8 atoms): 9 s on 16 vCPUs (AMD EPYC).", "r²SCAN+rVV10 relaxation of a slab in our DFT code, 5 runs (72 to 216 atoms): 123 to 821 s each on 16 vCPUs (AMD EPYC, Intel Xeon).", "r²SCAN+rVV10 single point of a slab in our DFT code, 5 runs (72 to 216 atoms): 48 to 701 s each on 16 vCPUs (Intel Xeon)."]}